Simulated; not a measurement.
{"material": "I4₁/amd Mo₂N(101) on Pnma LaLuO₃(111)", "family": "metals on semiconductors and insulators", "design": {"substrate": "LaLuO3", "film": "Mo2N", "fit": 1}, "method": "One abrupt interface between two stoichiometric slabs in vacuum, at 0 K, with the film strained to the substrate. Indices are on the axes of each space group's standard setting. Each crystal was relaxed beforehand in r²SCAN+rVV10 in VASP. The learned potential PET-MAD ranked its faces and endings, and with D3 chose the arrangement, and but for magnetic metals and some other magnets set the film's thinning and inner displacements and each slab's far face, which DFT holds as they are. r²SCAN+rVV10 in our DFT code (PAW, 480 eV, dipole correction) relaxed up to 6 Å on each side of the interface, and the same atoms of each slab alone, for up to three pairs of endings. The values are those of the pair with the highest work of separation less the cost of its two cuts, which is the potential's less what the bare slabs gain in DFT. That pair's bare film is then compared, by its shape, with a table, made once beforehand, of the substrates that this library's calculations relaxed for the same cut of its face. Here the most like of them lies clearly above the lowest in a cell that tiles this one, of those with no more paired anions. So the film is also started from that lowest slab, strained to fit, and relaxed and run in the same way as the search's. It ends 0.30 J/m² lower, so the work of separation, the film's bare levels and the dipole are that film's. Band edges are those of the unstrained bulk crystals in HSE06, plus any spin–orbit shift, lined up by the atoms' potentials in each slab's middle, and followed to the interface along any field there. The spin–orbit shifts of LaLuO₃ are from r²SCAN in VASP.", "check_against_measurements": {"summary": "The barriers were compared with published measurements on 249 pairs, whatever face was measured and with a pair's two barriers related by its measured gap, and were 0.45 eV off for electrons and 0.53 for holes (root mean square), with the largest misses on wide gaps. Their differences between two substrates under one metal beat predicting none, though for electrons only narrowly without the gaps of over 5 eV, but those between two metals on one substrate didn't: they were 0.44 eV off against 0.38, though 70% of those measured at 0.2 eV or more had the right sign. The works were compared with those of 62 pairs, mostly from liquid drops on ceramics or glass and then raised by 28% (the median by which the solid metals' calculated surface energies exceed their liquids' measured surface tensions), and were 0.76 J/m² too high on average, most of all on nitrides, SiC and diamond, and their differences were worse than predicting none (1.04 against 0.54 J/m²). The dipole is unchecked. Where two metals' barriers were calculated to differ by 0.65 eV or more, the measured difference was typically a third of that, so a ranking of metals is the calculation's, and may not hold in real contacts. The 25 electron barriers that were calculated at 0.6 eV or less, with 1.5 eV or more for holes, were 0.5 eV too low on average. About a fifth of the library was added after this comparison: most of its magnets, ordered alloys and semimetals, every crystal of over 24 atoms, and those with Pr, Nd or a noble gas. Eleven electron barriers with those metals, seven of them Cr's, were then 0.77 eV off, or 0.43 without Cr on BN, which was 2.2 eV too low. Three more were stopped unfinished.", "properties": {"electron barrier": {"bar": "missed, with an error in a change of substrate of 0.63 eV, against a bar of 0.40 and 1.31 for predicting no change", "least_change_taken_as_resolved": "0.65 eV"}, "hole barrier": {"bar": "missed, with an error in a change of substrate of 0.80 eV, against a bar of 0.40 and 1.71 for predicting no change", "least_change_taken_as_resolved": "0.8 eV"}}, "failed": {"a barrier's change between two metals on one substrate": "an error of 0.44 eV, against a bar of 0.40 and 0.38 for predicting no change", "work of separation": "an error in a change of 1.04 J/m², against a bar of 0.45 and 0.54 for predicting no change"}}, "known_limit": "Against measurements of liquid metals on crystals with a gap, this method's works of separation did worse than predicting no change. They are those of ideal, clean faces, and can be many times the measured ones, above all on diamond, SiC and nitrides. Where our DFT code holds a lanthanide's 4f shell in the core, it uses pslibrary's PAW files with an added f projector. That projector was set by agreement with VASP, so a repeat in VASP isn't wholly independent.", "warnings": ["The 4f electrons of Lu are held in the core, as for a trivalent atom, by pslibrary's PAW files with an added f projector that was set by agreement with VASP.", "Nothing tests how far the two crystals would react in time, or whether this interface could be grown. Other faces, endings or oxygen contents can give very different values."], "caution": "Some of these results are doubtful; see the notes after them.", "substrate": {"formula": "LaLuO3", "space_group": "Pnma", "lattice_lengths_A": null, "face": "(111)", "cells_in_the_ending": 1, "outer_planes_before_relaxing": "LaO, O₂ at 0.4 Å, Lu₂O at 0.8 Å, O at 1.0 Å (the cut goes through a plane of La₂O, and leaves it partly filled, with LaO)", "on_the_relaxed_bare_face": "each element's outermost atom lies at a depth of 0.0 Å for La, 0.0 Å for O and 0.6 Å for Lu", "hse06_gap_eV": 6.49, "r2scan_rvv10_gap_without_spin_orbit_coupling_eV": 5.11, "spin_orbit_coupling_included": true, "bare_ionisation_energy_eV": 5.54, "bare_electron_affinity_eV": -0.94}, "film": {"formula": "Mo2N", "space_group": "I4_1/amd", "lattice_lengths_A": [4.255, 4.255, 7.913], "face": "(101)", "cells_in_the_ending": 1, "outer_planes_before_relaxing": "Mo, Mo at 0.8 Å, MoN at 1.8 Å, MoN at 2.8 Å", "on_the_relaxed_bare_face": "each element's outermost atom lies at a depth of 0.0 Å for N and 0.2 Å for Mo", "note": "The lattice lengths are the unstrained crystal's, and the bare levels the strained film's.", "bare_work_function_eV": 3.84}, "fit": null, "values": {"electron_barrier_eV": 3.03, "hole_barrier_eV": 3.45, "work_of_separation_J_per_m2": 2.22, "shortest_distance_across_A": 1.97, "interface_dipole_eV": 1.75}, "standard_errors": {"electron_barrier_eV": 0.12, "hole_barrier_eV": 0.12, "work_of_separation_J_per_m2": 0.09, "shortest_distance_across_A": 0.03, "interface_dipole_eV": 0.2}, "definitions": {"electron_barrier_eV": "The substrate's conduction edge less the Fermi level.", "hole_barrier_eV": "The Fermi level less the substrate's valence edge.", "work_of_separation_J_per_m2": "The energy to part the interface into two relaxed slabs, with the film still strained.", "shortest_distance_across_A": "The shortest distance between an atom of the substrate and one of the film.", "interface_dipole_eV": "How far joining raises the film's levels against the substrate's, from where a common vacuum level puts them.", "standard_errors": "Rough allowances for tied endings or joined cells, a field in a slab, charge in r²SCAN's bands or a semimetal's gap on the k-mesh. They aren't statistical, and leave out the method's own error."}, "search": ["the learned potential PET-MAD, with D3's dispersion, relaxed 96 placings of 6 pairs of endings, and has a work of separation of 2.46 J/m² for this one, against its own bare slabs", "LaLuO₃ ends, before relaxing and in one cell of its face, in LaO, O₂ at 0.4 Å, Lu₂O at 0.8 Å, O at 1.0 Å (the cut goes through a plane of La₂O, and leaves it partly filled, with LaO)", "Mo₂N ends, before relaxing and in one cell of its face, in Mo, Mo at 0.8 Å, MoN at 1.8 Å, MoN at 2.8 Å"], "other_endings": ["with Mo₂N ending in MoN, Mo at 1.0 Å, Mo at 1.8 Å, MoN at 2.8 Å, the search's own cells rank 0.16 J/m² behind in the same DFT, and that pair was taken no further", "with LaLuO₃ ending in La, O at 0.4 Å, Lu₂O₂ at 1.0 Å, O₂ at 1.3 Å (the cut goes through a plane of La₂O, and leaves it partly filled, with La), the search's own cells rank 0.17 J/m² behind in the same DFT, and that pair was taken no further", "another pair of endings ties with the first, in this ranking or in the potential's alone, so its values could have come first"], "bonding": "shortest distance across 1.97 Å (Mo–O, the film's atom first); contacts within 1.17 times their covalent radii and 0.7 Å of both atoms' shortest: Mo–O 5.2 per nm² at 1.97–2.07 Å, N–La 2.6 per nm² at 2.53–2.88 Å, Mo–Lu 2.6 per nm² at 3.35–3.36 Å, Mo–La 2.6 per nm² at 3.87–3.92 Å", "structure": {"cell_A": [[8.298, 0.0, 0.0], [4.023, 9.274, 0.0], [0.0, 0.0, 48.0]], "symbols": "La O O O Lu Lu O O O La La O O O Lu Lu O O O La La O O O Lu Lu O O O La La O O O Lu Lu O O O La La O O O Lu Lu O O O La La O O O Lu Lu O O O La La O O O Lu Lu O O O La La O O O Lu Lu O O O La La O O O Lu Lu O O O La La O O O Lu Lu O O O La Mo N N Mo Mo Mo Mo N N Mo Mo Mo Mo N N Mo Mo Mo Mo N N Mo Mo Mo Mo N N Mo Mo Mo Mo N N Mo Mo Mo Mo N N Mo Mo Mo Mo N N Mo Mo Mo Mo N N Mo Mo Mo Mo N N Mo Mo Mo Mo N N Mo Mo Mo Mo N N Mo Mo Mo Mo N N Mo Mo Mo Mo N N Mo Mo Mo Mo N N Mo Mo Mo Mo N N Mo Mo Mo", "substrate_atoms": 100, "positions_from_the_learned_potential_A": [[10.28, 6.71, 7.38], [3.29, 1.53, 7.76], [8.48, 7.99, 7.81], [9.81, 4.37, 7.56], [3.61, 3.63, 7.99], [7.81, 3.74, 8.18], [5.78, 3.13, 8.03], [11.49, 8.65, 8.13], [3.96, 5.69, 8.58], [5.49, 0.76, 8.54], [1.82, 0.75, 9.17], [9.9, 6.75, 9.67], [7.51, 5.19, 9.59], [8.5, 2.42, 9.6], [7.85, 7.34, 9.84], [3.65, 7.48, 9.91], [3.37, 3.24, 10.07], [3.99, 0.24, 10.25], [5.75, 7.72, 10.34], [9.88, 4.68, 10.7], [5.42, 4.73, 10.66], [11.29, 9.12, 11.14], [3.42, 5.97, 11.52], [5.84, 2.6, 11.65], [7.87, 1.83, 11.68], [3.81, 1.82, 11.73], [1.71, 1.2, 11.86], [8.21, 7.01, 11.99], [8.6, 3.81, 12.45], [6.05, 8.28, 12.79], [10.08, 8.23, 12.89], [5.84, 5.3, 12.96], [3.5, 3.4, 13.26], [4.28, 0.47, 13.35], [3.77, 5.56, 13.58], [7.92, 5.56, 13.58], [7.54, 1.38, 13.82], [4.04, 7.72, 13.9], [10.0, 5.82, 14.21], [5.76, 2.9, 14.28], [1.5, 2.85, 14.38], [7.25, 7.29, 14.77], [7.54, 4.18, 15.22], [1.82, 0.66, 15.27], [7.92, 9.27, 15.44], [12.07, 9.27, 15.44], [10.0, 8.62, 15.61], [4.28, 5.1, 15.66], [4.57, 1.98, 16.11], [10.32, 6.43, 16.5], [6.06, 6.38, 16.6], [1.82, 3.45, 16.67], [7.78, 1.55, 16.97], [4.28, 7.89, 17.06], [8.05, 3.71, 17.29], [3.9, 3.71, 17.29], [7.54, 8.8, 17.53], [8.31, 5.87, 17.61], [5.98, 3.97, 17.92], [1.73, 1.04, 17.99], [5.77, 0.99, 18.09], [3.23, 5.44, 18.48], [3.52, 2.32, 18.93], [10.11, 8.07, 18.98], [3.9, 7.42, 19.15], [8.05, 7.42, 19.15], [5.98, 6.76, 19.32], [8.55, 3.24, 19.37], [0.54, 0.13, 19.82], [6.31, 4.59, 20.25], [2.04, 4.49, 20.29], [6.08, 1.49, 20.44], [7.74, 8.98, 20.69], [8.6, 6.04, 20.74], [3.99, 1.87, 21.05], [8.19, 1.87, 21.02], [3.53, 6.96, 21.22], [4.31, 4.01, 21.37], [1.94, 2.12, 21.68], [10.05, 8.49, 21.58], [5.72, 8.33, 21.77], [7.51, 3.6, 22.15], [7.89, 0.44, 22.61], [6.12, 6.1, 22.5], [8.25, 5.58, 22.86], [3.98, 5.63, 22.84], [10.27, 4.86, 22.86], [4.36, 1.56, 23.26], [8.56, 7.67, 23.28], [2.28, 2.82, 24.01], [6.33, 2.87, 24.08], [2.2, 0.15, 24.83], [4.28, 7.41, 24.03], [4.36, 4.31, 24.68], [8.32, 0.15, 24.7], [8.34, 9.19, 24.6], [7.63, 4.93, 24.86], [8.51, 2.44, 24.96], [6.26, 0.57, 25.11], [6.0, 6.52, 25.29], [4.23, 1.15, 40.36], [6.31, 1.14, 40.62], [4.22, 3.05, 39.76], [6.29, 2.94, 39.59], [6.31, 0.19, 38.77], [4.23, 1.92, 37.84], [8.29, 8.2, 36.93], [10.36, 8.46, 36.86], [4.23, 0.83, 35.99], [6.3, 1.09, 35.95], [4.2, 2.72, 35.08], [8.27, 9.15, 34.05], [6.3, 1.51, 33.19], [4.22, 1.78, 33.18], [8.28, 8.02, 32.24], [10.35, 8.29, 32.23], [4.23, 0.68, 31.36], [6.3, 2.31, 30.44], [10.35, 8.64, 29.67], [8.27, 8.89, 29.5], [6.29, 1.21, 28.6], [4.21, 1.58, 28.59], [8.27, 7.88, 27.74], [6.28, 0.06, 27.0], [6.24, 5.79, 40.36], [8.32, 5.78, 40.62], [6.23, 7.69, 39.76], [8.3, 7.57, 39.59], [8.33, 4.83, 38.77], [6.24, 6.56, 37.84], [6.28, 3.56, 36.93], [8.35, 3.82, 36.86], [6.24, 5.46, 35.99], [8.31, 5.73, 35.95], [6.22, 7.36, 35.08], [6.26, 4.52, 34.05], [8.31, 6.15, 33.19], [6.23, 6.42, 33.18], [6.27, 3.38, 32.24], [8.34, 3.65, 32.23], [6.25, 5.33, 31.31], [8.29, 6.99, 30.43], [8.34, 4.42, 29.31], [6.27, 4.22, 29.51], [8.33, 5.82, 27.63], [6.12, 6.04, 28.51], [6.23, 3.17, 27.76], [8.3, 4.0, 26.56], [8.38, 1.15, 40.36], [2.16, 1.14, 40.62], [8.36, 3.05, 39.76], [2.14, 2.94, 39.59], [2.16, 0.19, 38.77], [8.38, 1.92, 37.84], [4.14, 8.2, 36.93], [6.21, 8.46, 36.86], [8.38, 0.83, 35.99], [2.15, 1.09, 35.95], [8.35, 2.72, 35.08], [4.13, 9.15, 34.05], [2.15, 1.51, 33.19], [8.37, 1.78, 33.18], [4.13, 8.02, 32.24], [6.2, 8.29, 32.23], [8.38, 0.68, 31.37], [2.14, 2.33, 30.42], [6.19, 8.66, 29.63], [4.12, 8.9, 29.55], [2.13, 1.21, 28.55], [8.37, 1.6, 28.6], [4.13, 8.05, 27.72], [2.24, 0.07, 26.91], [10.39, 5.79, 40.36], [4.17, 5.78, 40.62], [10.38, 7.69, 39.76], [4.15, 7.57, 39.59], [4.18, 4.83, 38.77], [10.39, 6.56, 37.84], [2.13, 3.56, 36.93], [4.2, 3.82, 36.86], [10.39, 5.46, 35.99], [4.16, 5.73, 35.95], [10.36, 7.36, 35.08], [2.11, 4.52, 34.05], [4.16, 6.15, 33.19], [10.38, 6.42, 33.18], [2.12, 3.38, 32.24], [4.19, 3.65, 32.23], [10.36, 5.33, 31.3], [4.14, 6.95, 30.4], [4.18, 4.3, 29.61], [2.1, 4.25, 29.49], [4.17, 6.16, 27.17], [10.5, 6.05, 28.37], [2.19, 3.17, 27.75], [4.18, 4.32, 26.65]], "relaxed_positions_A": [[10.28, 6.71, 7.38], [3.29, 1.53, 7.76], [8.48, 7.99, 7.81], [9.81, 4.37, 7.56], [3.61, 3.63, 7.99], [7.81, 3.74, 8.18], [5.78, 3.13, 8.03], [11.49, 8.65, 8.13], [3.96, 5.69, 8.58], [5.49, 0.76, 8.54], [1.82, 0.75, 9.17], [9.9, 6.75, 9.67], [7.51, 5.19, 9.59], [8.5, 2.42, 9.6], [7.85, 7.34, 9.84], [3.65, 7.48, 9.91], [3.37, 3.24, 10.07], [3.99, 0.24, 10.25], [5.75, 7.72, 10.34], [9.88, 4.68, 10.7], [5.42, 4.73, 10.66], [11.29, 9.12, 11.14], [3.42, 5.97, 11.52], [5.84, 2.6, 11.65], [7.87, 1.83, 11.68], [3.81, 1.82, 11.73], [1.71, 1.2, 11.86], [8.21, 7.01, 11.99], [8.6, 3.81, 12.45], [6.05, 8.28, 12.79], [10.08, 8.23, 12.89], [5.84, 5.3, 12.96], [3.5, 3.4, 13.26], [4.28, 0.47, 13.35], [3.77, 5.56, 13.58], [7.92, 5.56, 13.58], [7.54, 1.38, 13.82], [4.04, 7.72, 13.9], [10.0, 5.82, 14.21], [5.76, 2.9, 14.28], [1.5, 2.85, 14.38], [7.25, 7.29, 14.77], [7.54, 4.18, 15.22], [1.82, 0.66, 15.27], [7.92, 9.27, 15.44], [12.07, 9.27, 15.44], [10.0, 8.62, 15.61], [4.28, 5.1, 15.66], [4.57, 1.98, 16.11], [10.32, 6.43, 16.5], [6.06, 6.38, 16.6], [1.82, 3.45, 16.67], [7.78, 1.55, 16.97], [4.28, 7.89, 17.06], [8.05, 3.71, 17.29], [3.9, 3.71, 17.29], [7.54, 8.8, 17.53], [8.31, 5.87, 17.61], [5.98, 3.97, 17.92], [1.73, 1.04, 17.99], [5.77, 0.99, 18.09], [3.23, 5.44, 18.48], [3.52, 2.32, 18.93], [10.11, 8.07, 18.98], [3.9, 7.42, 19.15], [8.05, 7.42, 19.15], [5.98, 6.76, 19.32], [8.55, 3.24, 19.37], [0.54, 0.13, 19.82], [6.29, 4.57, 20.25], [2.05, 4.5, 20.3], [6.07, 1.5, 20.45], [7.75, 8.97, 20.68], [8.66, 6.1, 20.75], [3.99, 1.85, 21.05], [8.19, 1.85, 21.02], [3.52, 6.93, 21.21], [4.3, 3.98, 21.38], [1.94, 2.08, 21.68], [10.02, 8.44, 21.6], [5.74, 8.29, 21.77], [7.56, 3.6, 22.12], [7.81, 0.39, 22.57], [6.14, 6.02, 22.41], [8.27, 5.57, 22.81], [4.02, 5.6, 22.85], [10.29, 4.91, 22.85], [4.38, 1.54, 23.22], [8.38, 7.66, 23.36], [2.22, 2.84, 23.97], [6.37, 2.85, 24.04], [2.18, 0.19, 24.88], [4.45, 7.41, 23.94], [4.41, 4.34, 24.71], [8.29, 0.1, 24.63], [8.31, 9.26, 24.61], [7.71, 4.85, 24.8], [8.51, 2.24, 24.75], [6.26, 0.53, 25.1], [6.19, 6.66, 25.25], [4.16, 1.24, 40.46], [6.24, 1.23, 40.72], [4.15, 3.14, 39.86], [6.22, 3.02, 39.69], [6.25, 0.28, 38.87], [4.16, 2.01, 37.94], [8.22, 8.29, 37.03], [10.3, 8.54, 36.96], [4.16, 0.91, 36.09], [6.23, 1.18, 36.05], [4.14, 2.81, 35.18], [8.21, 9.24, 34.15], [6.23, 1.6, 33.29], [4.15, 1.87, 33.28], [8.21, 8.1, 32.34], [10.28, 8.38, 32.33], [4.16, 0.76, 31.46], [6.21, 2.37, 30.52], [10.29, 8.74, 29.72], [8.21, 9.01, 29.58], [6.24, 1.33, 28.68], [4.15, 1.7, 28.61], [8.19, 8.09, 27.75], [6.27, 0.18, 27.04], [6.18, 5.87, 40.46], [8.25, 5.86, 40.72], [6.16, 7.77, 39.86], [8.23, 7.66, 39.69], [8.26, 4.91, 38.87], [6.17, 6.65, 37.94], [6.21, 3.65, 37.03], [8.28, 3.91, 36.96], [6.17, 5.55, 36.09], [8.25, 5.82, 36.05], [6.15, 7.45, 35.18], [6.2, 4.6, 34.15], [8.24, 6.24, 33.29], [6.16, 6.5, 33.28], [6.2, 3.47, 32.34], [8.27, 3.74, 32.33], [6.17, 5.43, 31.43], [8.22, 7.07, 30.48], [8.27, 4.41, 29.68], [6.2, 4.32, 29.64], [8.17, 6.17, 27.27], [6.15, 6.11, 28.65], [6.19, 3.29, 27.88], [8.25, 4.38, 26.66], [8.31, 1.24, 40.46], [2.09, 1.23, 40.72], [8.3, 3.14, 39.86], [2.07, 3.02, 39.69], [2.1, 0.28, 38.87], [8.31, 2.01, 37.94], [4.07, 8.29, 37.03], [6.15, 8.54, 36.96], [8.31, 0.91, 36.09], [2.08, 1.18, 36.05], [8.29, 2.81, 35.18], [4.06, 9.24, 34.15], [2.08, 1.6, 33.29], [8.3, 1.87, 33.28], [4.06, 8.1, 32.34], [6.14, 8.38, 32.33], [8.32, 0.76, 31.45], [2.09, 2.4, 30.5], [6.13, 8.77, 29.69], [4.06, 8.97, 29.58], [2.08, 1.36, 28.62], [8.31, 1.7, 28.63], [4.11, 8.08, 27.73], [2.12, 0.22, 26.95], [10.32, 5.87, 40.46], [4.1, 5.86, 40.72], [10.31, 7.77, 39.86], [4.08, 7.66, 39.69], [4.11, 4.91, 38.87], [10.32, 6.65, 37.94], [2.06, 3.65, 37.03], [4.14, 3.91, 36.96], [10.32, 5.55, 36.09], [4.1, 5.82, 36.05], [10.3, 7.45, 35.18], [2.05, 4.6, 34.15], [4.09, 6.24, 33.29], [10.31, 6.5, 33.28], [2.05, 3.47, 32.34], [4.12, 3.74, 32.33], [10.33, 5.44, 31.42], [4.07, 7.04, 30.49], [4.11, 4.44, 29.65], [2.05, 4.34, 29.63], [4.53, 6.24, 27.11], [10.14, 6.15, 28.63], [2.1, 3.34, 27.86], [4.23, 4.43, 26.68]], "largest_force_eV_per_A": 0.214}, "notes_on_the_results": {"warnings": ["LaLuO₃'s bare levels, and so the dipole, are those of its partly filled plane, and may be far from a real surface's. So may the line-up, where the crystals hardly bond.", "The joined cell has rearranged, moving an atom of N in Mo₂N by 1.6 Å, and another search could end elsewhere.", "The crystals have begun to react or mix, and the values include that. These atoms have lost at least half of their shortest bonds to their own crystal, and are bonded to the other: 1 N of Mo₂N (from Mo to La).", "Alone, the slab of Mo₂N has rearranged, moving an atom of N by 2.4 Å. Its bare levels are that slab's, and the work is measured against it.", "Relaxation hadn't settled in the joined cell (0.21 eV/Å).", "The joined cell is the search's own, and wasn't started again from the lower bare film, so it may not be the lowest. A lower one would have a higher work, and could have another line-up and dipole.", "The comparison with measurements had each search's own bare slabs and joined cell, so it doesn't test a work that is found this way.", "The comparison with measurements had no search of the whole zone, and took every spin–orbit shift from r²SCAN, so it doesn't test how the edges of LaLuO₃ are found here."], "why_null": "Values of lattice_lengths_A and fit that aren't known to be sound are left out."}, "run_times": ["structure search with the learned potential PET-MAD and D3 (196 atoms): 868 s on 16 vCPUs (AMD EPYC).", "r²SCAN+rVV10 potentials and edges of a bulk crystal in our DFT code (20 atoms): 13 s on 16 vCPUs (AMD EPYC).", "HSE06 band edges of a bulk crystal in our DFT code (20 atoms): 108 s on 60 vCPUs (AMD EPYC).", "r²SCAN+rVV10 relaxation of a slab in our DFT code, 11 runs (100 to 196 atoms): 337 to 11,061 s each on 16 vCPUs (AMD EPYC, Intel Xeon).", "r²SCAN+rVV10 single point of a slab in our DFT code, 3 runs (196 atoms): 1,404 to 2,463 s each on 60 vCPUs (AMD EPYC, Intel Xeon).", "r²SCAN+rVV10 single point of a slab in our DFT code, 2 runs (100 atoms): 540 to 615 s each on 16 vCPUs (AMD EPYC, Intel Xeon).", "r²SCAN+rVV10 relaxation of a slab in our DFT code, 2 runs (96 atoms): 83 to 157 s each on 16 vCPUs (AMD EPYC, Intel Xeon).", "r²SCAN+rVV10 single point of a slab in our DFT code, 2 runs (96 atoms): 129 to 145 s each on 16 vCPUs (Intel Xeon).", "r²SCAN+rVV10 relaxation of the film that starts from the table's slab in our DFT code (96 atoms): 440 s on 16 vCPUs (Intel Xeon).", "r²SCAN+rVV10 single point of the film that starts from the table's slab in our DFT code (96 atoms): 151 s on 16 vCPUs (Intel Xeon).", "HSE06 band edges of LaLuO₃, at listed points and over the zone, in our DFT code (20 atoms): 20 s on 16 vCPUs (AMD EPYC)."]}